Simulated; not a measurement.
{"reaction": "YCl3 + SiH2Cl2 → Y(SiHCl2)Cl2 + HCl", "what": "Silylation in the gas: the SiHCl2 of SiH2Cl2 takes the place of Cl on Y, and that leaves with its H.", "about": "One reaction of two uncharged molecules in the gas. The first is a precursor for atomic layer or chemical vapour deposition, a fragment of one or the product of its earlier exchanges, and the other a co-reactant, etchant, by-product or radical that it may meet. Such reactions run where doses overlap, and are only analogues of those on a surface. The reaction was listed by rule, so the same pair may react faster in another way, and its molecules may never have been made. Each is taken as a monomer, though some, such as BH3 and many of Al's, dimerise. Formulas show which atoms are joined, and no multiple bonds.", "method": {"program": "PySCF 2.15.1, in Gaussian basis sets with density fitting. Elements beyond Kr have scalar-relativistic core potentials, and lighter ones no relativity.", "search": "The learned potential OrbMol-v2 searched each molecule's shapes, conformers and spins. It sought the path from random guesses with the bonds half made, and by drawing the free molecules together, and followed each saddle down on both sides. Isomers of one complex are taken to interconvert freely.", "structures": "The lowest few forms of each molecule and the lowest path's saddles were relaxed in ωB97X-D3(BJ), in def2-TZVP with def2-SVP on C and H. So were that path's intermediates, and the reactants' complex and the deepest one where the potential binds them by over 34 kJ/mol, in one whole spin. That functional also gave the harmonic vibrations (by finite differences), the dipoles, the Mayer bond orders and the Hirshfeld charges, whose free atoms are spherical, spin-restricted Hartree–Fock ones.", "energies": "Single points on those structures in def2-TZVPD, with no counterpoise correction. ωB97M-V is the main method, and each molecule has the spin that is lowest in it. Open shells are unrestricted, and so is a singlet saddle, pair's complex or molecule with a partly filled d shell, where ωB97X-D3(BJ) finds that lower. Those states were tested for stability only in that functional, from which the others start. The d⁰ molecules of Cr, Ru and Os were tested too, unless a doubt says otherwise, but are taken as open shells only where all four functionals prefer that by 8 kJ/mol or more, since exact exchange favours it. Other singlet molecules are restricted and untested. r²SCAN has no exact exchange, and usually puts barriers too low. Spin–orbit coupling is left out, but for the levels of free O, OH and halogen atoms, which are from separate first-order PBE0 runs in our DFT code.", "CCSD(T)": "On restricted Hartree–Fock orbitals with a frozen core, in def2-TZVPP, plus MP2's change on going to def2-QZVPP. It isn't extrapolated to a complete basis. Transition metals' outer s and p shells, and the d shells of Ga to Br and In to I, are correlated in these valence bases with no counterpoise correction, which overbinds their saddles and complexes (by up to 26 kJ/mol, or 39%, in a few tests in MP2).", "thermal_terms": "Ideal gases at 1 bar, of rigid rotors with unscaled harmonic vibrations, each in one conformer. The entropy of modes under about 100 cm⁻¹ is damped by Grimme's formula. All the methods share these terms.", "rates": "Transition-state theory from the free reactants over each saddle, with Eckart's tunnelling. That is in series with their meeting, as hard spheres 5 Å across, and with the products' parting, by detailed balance with such a meeting (or for a single product, with its falling apart at kT/h). They're forward rates, in the limit of high pressure, with any complex in a steady state. An error of 10 kJ/mol changes one eightfold at 300 °C. The shared entropies' error can be tenfold too, and isn't in the spread."}, "known_errors": ["Against measurements on small molecules, ωB97M-V missed three of our five marks. Its reaction enthalpies are off by 7 kJ/mol on average (8%) in 27 cases with no transition metal, which passed, and by 20 (24%) in 14 with one, which missed. Its 16 rates of abstraction are off threefold on average, which passed. Its 12 other rates are off twentyfold, and their changes between like cases by 106%, which missed. The worst are its only two of transition metals: Ti(NMe2)4 with NH3 is ten million times too slow, for no known reason, and Fe(CO)4 with H2, which changes spin, 20,000 times too fast. Its 20 activation energies are off by 7 kJ/mol (42%), which missed. In that order CCSD(T), which lacks that Ti case, is off by 6%, 16%, elevenfold, eightfold and 21%. Four more cases have no calculated rate. Nearly all the rates are of silanes and germanes, and none is of Mo, W, Ru, Rh or Ir, nor of an exchange between centres, a silylation, an addition to an oxo or a transfer of O.", "In 47 random cases with a rate, most of them small, a separate search from other random starts gave one over ten times higher in 1 (2%), by 300,000 times, and over ten times lower in 2.", "DFT refines only the potential's lowest saddle for a stage, unless that fails. "], "molecules": {"YCl3": {"spin": "singlet", "reacting_bonds": ["Y–Cl 2.43 Å, order 1.02"], "charges_e": ["Y +0.87"], "dipole_D": 0.06, "symmetry_number": 6}, "SiH2Cl2": {"spin": "singlet", "reacting_bonds": ["H–Si 1.47 Å, order 0.94"], "dipole_D": 1.23, "symmetry_number": 2}, "Y(SiHCl2)Cl2": {"spin": "singlet", "reacting_bonds": ["Y–Si 2.79 Å, order 0.62"], "charges_e": ["Y +0.68"], "dipole_D": 1.78, "symmetry_number": 1}, "HCl": {"spin": "singlet", "reacting_bonds": ["H–Cl 1.28 Å, order 0.99"], "dipole_D": 1.26, "symmetry_number": 1}}, "reaction_enthalpy_at_298_K_kJ_mol": {"ωB97M-V": 155.3, "PW6B95-D3(BJ)": 149.5, "PBE0-D3(BJ)": 147.9, "r²SCAN-D4": 158.6, "CCSD(T)": 154.6, "range": "10.7 kJ/mol, 7% of their mean size", "signs": "agree"}, "of_which_zero_point_kJ_mol": -7.1, "reaction_entropy_at_298_K_J_mol_K": -3.5, "ωB97M-V_reaction_free_energy_at_1_bar_kJ_mol": {"100 °C": 157.2, "200 °C": 158.2, "300 °C": 159.0, "400 °C": 159.9}, "paths": [{"whole_spin": "singlet", "tries": 64, "path": "The lowest found. A lower one may exist.", "stages": [{"no_barrier": "On the potential the free products can fall together into the reactants' complex with no barrier. ωB97X-D3(BJ) single points at 20 places on that approach, from +1 to -239 kJ/mol over those molecules in their lowest spins, show none over 4 kJ/mol, though one between two of them wouldn't show, and that functional and basis tend to bind more than ωB97M-V does."}], "lowest_complexes_found": [{"what": "the reactants' complex", "enthalpy_over_the_free_reactants_at_298_K_kJ_mol": {"ωB97M-V": -63.3, "PW6B95-D3(BJ)": -64.9, "PBE0-D3(BJ)": -60.8, "r²SCAN-D4": -60.1, "range": "4.8 kJ/mol, 8% of their mean size", "signs": "agree"}, "entropy_at_298_K_J_mol_K": -159.0, "parting": ["Y–Cl 2.46 Å, order 0.96", "H–Si 1.47 Å, order 0.96"], "forming": ["Y–Si 3.54 Å, order 0.00", "H–Cl 3.12 Å, order 0.00"], "other_bonds_between_the_two": ["Y–Cl 2.90 Å, order 0.24", "Y–Cl 2.90 Å, order 0.24"], "charge_on_the_first_reactants_atoms_e": -0.38}]}], "rates": {"no_saddle": "The methods enter only by the reaction's free energy, so their agreement says nothing of the rate's error.", "°C": [100, 200, 300, 400], "log10_rate_constant_cm3_per_molecule_and_s": {"ωB97M-V": [-31.4, -26.8, -23.8, -21.7], "PW6B95-D3(BJ)": [-30.6, -26.2, -23.3, -21.2], "PBE0-D3(BJ)": [-30.4, -26.0, -23.1, -21.1], "r²SCAN-D4": [-31.9, -27.2, -24.1, -21.9], "CCSD(T)": [-31.3, -26.7, -23.7, -21.6], "range": [1.5, 1.2, 1.0, 0.8]}, "ωB97M-V_log10_chance_per_collision": [-21.8, -17.3, -14.3, -12.2], "ωB97M-V_limited_at_300_°C_by": "the products' parting, so this is only a ceiling, and the need to line up can make the real rate far lower"}, "notes_on_the_results": {"doubts": ["In the product an atom bridges the metal and a Si (Si–Cl 2.29 Å, order 0.70), which its formula doesn't show."]}, "run_times": ["search over shapes, conformers and spins, with the learned potential OrbMol-v2, 4 runs (2 to 7 atoms): 10 to 18 s each on 4 vCPUs (AMD EPYC, Intel Xeon).", "ωB97X-D3(BJ) relaxations and vibrations, and single points in four functionals, in PySCF, 3 runs (4 to 7 atoms): 78 to 359 s each on 8 vCPUs (AMD EPYC, Intel Xeon).", "ωB97X-D3(BJ) relaxations and vibrations, and single points in four functionals, in PySCF, 2 runs (2 to 5 atoms): 8 to 66 s each on 4 vCPUs (AMD EPYC).", "search for a reaction's path, with the learned potential OrbMol-v2 (9 atoms): 164 s on 16 vCPUs (AMD EPYC).", "ωB97X-D3(BJ) single points along a path, in PySCF (9 atoms): 237 s on 8 vCPUs (AMD EPYC).", "ωB97X-D3(BJ) relaxation of a complex, its vibrations, and single points in four functionals, in PySCF (9 atoms): 891 s on 8 vCPUs (AMD EPYC).", "CCSD(T) in a triple-zeta basis, and MP2 in that and a quadruple-zeta one, in PySCF (4 atoms): 117 s on 8 vCPUs (AMD EPYC).", "CCSD(T) in a triple-zeta basis, and MP2 in that and a quadruple-zeta one, in PySCF, 2 runs (2 to 5 atoms): 4 to 63 s each on 4 vCPUs (AMD EPYC).", "search for forms with a further donor on the metal, with the learned potential OrbMol-v2 (7 atoms): 18 s on 8 vCPUs (AMD EPYC).", "CCSD(T) in a triple-zeta basis, and MP2 in that and a quadruple-zeta one, in PySCF (7 atoms): 1,182 s on 16 vCPUs (Intel Xeon)."]}